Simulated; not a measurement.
{"formula": "Ag3CmS3", "space_group": "R-3", "property": "magnetic ordering temperature, exchange couplings and magnons", "method": {"name": "r²SCAN fit to collinear orders' energies, with a classical Monte Carlo", "program": "The DFT code and UppASD 6.0.2", "known_error": "Our tests had too few crystals with such spins to give its error."}, "notes": ["The couplings are from the energies of collinear orders, with the relaxed crystal held. 13 runs were made, in cells of up to 28 atoms. The k-meshes have 18 to 50 points.", "The Curie–Weiss temperature is much rougher than an ordering temperature, and can have the wrong sign where couplings compete.", "With the same couplings, quantum spins S would have mean-field and Curie–Weiss temperatures (S + 1)/S times as large as these classical ones.", "The remaining notes are on the crystal's structure and ground state.", "Nearly all the compounds of Cm from which the hull is built are copies of like elements' compounds, so a missing competing phase is likelier than usual.", "The gap in r²SCAN is typically 20 to 30% too narrow, by our tests.", "r²SCAN can choose the wrong magnetic order, or give one to a crystal that really has none."], "values": {"neel_temperature_K": null}, "structure": {"cell": {"a": 7.262, "c": 20.298}, "sites": [["Ag", "18f", 0.0047, 0.3153, 0.1238], ["Cm", "6c", 0, 0, 0.3341], ["S", "18f", 0.0028, 0.3546, 0.9239]], "relaxed_in": "r²SCAN", "starting_structure": "a guess, made by putting other elements into another crystal's structure, with its cell estimated from like compounds, by learned potentials and a fit to DFT's volumes"}, "ground_state": {"method": "r²SCAN", "program": "dft", "energy_above_hull_meV_per_atom": 22, "magnetic_order": "antiferromagnetic"}, "notes_on_the_results": {"notes": ["Because of the f moments of Cm, none of the figures below is given as a value.", "They are fitted to E = −Σ J e·e over pairs of unit vectors, so a positive J favours parallel spins. There are 6 couplings, out to 8.4 Å, which take in those of longer bonds. Of the couplings, 2 are too small to tell from none, and taken as none. The fit misses the energies by 0.08 meV per spin, where those energies span 16 meV per spin. The spins are Cm 7.0 μB, by the orders' net moments. Spin–orbit coupling is left out, and the functional describes the f moments of Cm badly, so what follows may be far from the truth.", "The chief couplings in meV, each with the first atom's number of such neighbours and how their spins lie: Cm–Cm −5.28 (3 at 4.19 Å, opposed), −0.20 (6 at 7.26 Å, parallel), −0.09 (3 at 7.99 Å, opposed), −0.04 (3 at 8.39 Å, opposed).", "All of one atom's couplings add up to: Cm +15.1 meV. In such a sum each counts as positive where it favours this order. In the model, parallel spins lie 16 meV per spin above this order, with the structure held.", "In the model this order is stable against every small turn, so no spiral, canting or other order lies lower.", "In a classical Monte Carlo (UppASD) it orders at 27 K, against 58 K in mean field. The Curie–Weiss temperature is −67 K for these classical spins.", "Magnons, by UppASD's linear spin-wave theory without anisotropy: their band is 4.1 meV wide, and long waves travel at 1.9 km/s in the fastest direction and 0.60 in the slowest."]}, "run_times": {"this_property": ["r²SCAN single point, 2 runs (14 atoms, 50 k-points, spin-polarised): 74 s to 1.9 min each on 4 vCPUs (Intel Xeon).", "r²SCAN single point, 11 runs (28 atoms, spin-polarised): from 21 s (25 k-points) to 2.3 min (18 k-points) on 16 vCPUs (Intel Xeon), summing to 11 min.", "UppASD, classical Heisenberg Monte Carlo temperature scan with the model's ground state and spin waves (2 spins and 15 couplings per cell, supercells of some thousands of spins): 20 s on 16 vCPUs (AMD EPYC).", "Together these used 3.3 vCPU-hours."]}}